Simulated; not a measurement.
{"property": "binding of a point defect to a dislocation", "host": "Au", "host_structure": "fcc", "dislocation": "1/2⟨110⟩ 60° dislocation", "burgers_vector": "1/2⟨110⟩, 2.89 Å long", "line": "⟨110⟩", "glide_plane": "{111}", "defect": "Bi in place of Au", "series": ["Substitutes for Au, and its vacancy, at the 1/2⟨110⟩ 60° dislocation in Au, by defect", "Bi in place of Au at the dislocations of Au, by dislocation", "Substitutional Bi at the 1/2⟨110⟩ 60° dislocation in fcc elements, by host"], "definition": "The defect's energy in the perfect crystal less that at its best place found at the core, each over the same cell without it, so that a positive value means attraction. The defect is defined by the atoms added and removed, and may take any shape.", "cell": "A periodic cell of 630 atoms, 8.7 Å long along the line, has two straight dislocations of opposite sign. Each lies 22 Å from the nearest other, and the cell was strained to cancel its mean normal stresses across the line, which leaves shear stresses of up to 0.6 GPa. Like dislocations repeat every 44 Å on a glide plane, which makes a split or spread core narrower than a lone one. One dislocation takes the defect.", "method": "Plane-wave PAW DFT in our DFT code, at 0 K, with no vibrations or spin–orbit coupling. Every run has a cutoff of 330 eV (the middle of its fade, and below the program's default for many elements), with our DFT code's larger frozen core for Au, and Gaussian smearing of 0.25 eV. PBEsol relaxed the structures, at its own lattice. The values in r²SCAN and RPBE are single points on those, scaled to each one's own volume. Each supercell's energy follows our DFT code's search for lower electronic states, magnetic ones included. The reference is a perfect supercell of 243 atoms with the same length along the line. Forces are under 0.02 eV/Å, with the atoms over 12 Å across the line from the defect held, on a 1×1×2 k-mesh that is shifted by a quarter step. Half-shifted meshes of 2×2×7 and 3×3×7 in the two cells, run from the same moments with no new search, change PBEsol's binding by -0.10 eV, which is added to each method's value. They also decide between places within 0.08 eV.", "search": "At the core the learned potential PET-MAD made 41 relaxations, from unlike sites and from random leaps. DFT relaxed 5 structures: the lowest of those and some sites picked for their strain or bonding. The perfect crystal was searched likewise, with 1 in DFT.", "known_errors": "This kind of calculation narrowly missed its check against measurements. r²SCAN gave 9 of 13 bindings within a factor of 1.5 (median error 18%), while H in Al, N in Fe, O in Ta and Ag in Al were 36 to 70% too weak. Differences between like cases had 13 of 16 signs right, but a median error of 53%, where 50% was allowed. That covers only the hosts Al, Fe, Ni, Cu, Ag, Ta and W. In a test with embedded-atom potentials, this cell bound a vacancy 15% more strongly in Al and 26% more strongly in Cu than a cell over twice as wide. In 5 DFT repeats, a line at least half as long again changed the binding by 0.015 eV (3%) on average. In 11 random cases, a search twice as wide and from another seed changed none by over 0.03 eV (3%). On nine bindings in Al, Cu, Mo and W, eight of them in smaller cells, r²SCAN in VASP differed by 0.012 eV (2%) on average, and by at most 0.035 eV (9%). On 27 in Al, Nb and Ta it differed by 0.029 eV (4%) on average, and most for Fe, whose moments differed too: by 0.12 eV (14%) in Ta, and by 0.23 eV in Nb, where our DFT code found no binding. In 58 tests of r²SCAN, PBEsol and RPBE on small cells, these settings gave forces within 0.5% of those at 600 eV with the default cores.", "doubts": ["Some of these results are doubtful; see the notes after them."], "binding_energy_eV": {"PBEsol": 0.49, "r²SCAN": 0.42, "RPBE": 0.33}, "agreement": "All find attraction. They span 0.16 eV, or 39% of their mean size.", "by_place": {"about": "PBEsol's binding at each unlike place that it relaxed, on the relaxations' mesh, plus the finer meshes' change of the best place's binding. So the other rows can be 0.1 eV off.", "columns": ["x from the core's middle (Å)", "y", "the clean site's volume (% over the crystal's)", "nearest atoms", "binding (eV)"], "rows": [[4.7, 2.2, 4.1, "13 Au at 2.90–3.57 Å", 0.49], [-3.2, 2.1, 4.7, "13 Au at 2.92–3.57 Å", 0.47], [-15.5, 0.1, -0.1, "12 Au at 2.93–3.03 Å", -0.01, "between the dislocations"], [-3.5, -0.2, -1.3, "12 Au at 2.86–3.42 Å", -0.08], [-5.8, -0.2, -1.2, "12 Au at 2.85–3.48 Å", -0.09]]}, "structures_in_PBEsol": {"about": "Of the main states. Atoms are given in Å from the guest, with z along the line, and at the core y normal to {111}. The crystal's nearest neighbours are 2.89 Å apart. A Löwdin charge depends on its basis, and suits only a comparison of the two places.", "clean_core": {"atoms_unlike_the_crystal's_by_common_neighbour_analysis_in_2.89_ang_of_line": {"hcp": 7, "other": 5}}, "at_the_core": {"ang_from_the_core's_middle": 5.2, "side": "away from the extra half-plane (stretched)", "clean_site's_Voronoi_volume_percent_over_the_crystal's": 4.1, "nearest_atoms": "13 Au at 2.90–3.57 Å", "ang_off_its_site": 0.12, "host_atoms_that_moved_over_0.3_bonds": 0, "Lowdin_charge_e": -0.34, "moment_added_to_the_cell_muB": 0.0, "atoms": ["Bi 0.00 0.00 0.00", "Au -1.13 2.30 -1.36", "Au 2.83 0.00 -0.77", "Au -0.13 0.00 2.93", "Au 1.46 -2.52 -0.36", "Au -0.16 -0.02 -2.96", "Au 1.75 2.31 0.60", "Au -1.02 -2.48 1.26", "Au -1.06 2.31 1.60", "Au -1.00 -2.46 -1.66", "Au -2.80 -0.06 1.43", "Au -2.80 -0.07 -1.50", "Au 2.70 0.02 2.14", "Au 1.60 2.22 -2.29", "Au 1.40 -2.42 2.55", "Au -3.40 -2.46 -0.12", "Au 1.40 -2.42 -3.22", "Au -3.67 2.22 0.06"]}, "in_the_perfect_crystal": {"nearest_atoms": "12 Au at 2.93–2.98 Å", "ang_off_its_site": 0.04, "host_atoms_that_moved_over_0.3_bonds": 0, "Lowdin_charge_e": -0.36, "moment_added_to_the_cell_muB": 0.0, "atoms": ["Bi 0.00 0.00 0.00", "Au 0.00 0.00 2.93", "Au 0.00 0.00 -2.93", "Au 0.86 -2.43 -1.48", "Au -1.71 -2.43 0.01", "Au 1.71 2.43 0.00", "Au -2.58 0.00 -1.47", "Au -0.86 2.43 -1.47", "Au -0.86 2.43 1.48", "Au 0.86 -2.43 1.48", "Au 2.58 0.00 1.47", "Au 2.58 0.00 -1.48", "Au -2.58 0.00 1.49", "Au -1.66 -2.35 -2.87", "Au 1.66 2.35 2.88", "Au 1.66 2.35 -2.88", "Au 3.34 -2.35 0.00", "Au -3.34 2.35 0.01", "Au -1.66 -2.35 2.89"]}}, "notes_on_the_results": {"doubts": ["The other methods borrow the main one's correction for the k-mesh. For this guest their difference from it changes between perfect supercells, so their bindings may be a tenth or more off."]}, "run_times": ["PBEsol relaxation of the host alone in the dipole's cell, with a search for lower electronic states, in our DFT code (630 atoms): 240 s on one H200.", "a search of a defect's sites and shapes, with the learned potential PET-MAD, 2 runs (243 to 630 atoms): 150 to 156 s each on 16 vCPUs (AMD EPYC).", "PBEsol relaxation of the defect in the dipole's cell, with a search for lower electronic states, in our DFT code, 5 runs (630 atoms): 148 to 168 s each on one H100.", "PBEsol single point of the host alone in the dipole's cell, on a finer mesh, in our DFT code (630 atoms): 78 s on one H200.", "PBEsol single point of the defect in the dipole's cell, on a finer mesh, in our DFT code, 2 runs (630 atoms): 163 to 166 s each on one H100.", "r²SCAN single point of the defect in the dipole's cell, with a search for lower electronic states, in our DFT code (630 atoms): 228 s on one H100.", "r²SCAN single point of the host alone in the dipole's cell, with a search for lower electronic states, in our DFT code (630 atoms): 214 s on one H100.", "RPBE single point of the defect in the dipole's cell, with a search for lower electronic states, in our DFT code (630 atoms): 137 s on one H100.", "RPBE single point of the host alone in the dipole's cell, with a search for lower electronic states, in our DFT code (630 atoms): 135 s on one H100.", "PBEsol relaxation of the host alone in the perfect supercell, with a search for lower electronic states, in our DFT code (243 atoms): 644 s on 16 vCPUs (AMD EPYC).", "PBEsol relaxation of the defect in the perfect supercell, with a search for lower electronic states, in our DFT code (243 atoms): 27 s on one H100.", "PBEsol single point of the host alone in the perfect supercell, on a finer mesh, in our DFT code (243 atoms): 26 s on one H100.", "PBEsol single point of the defect in the perfect supercell, on a finer mesh, in our DFT code (243 atoms): 26 s on one H100.", "r²SCAN single point of the defect in the perfect supercell, with a search for lower electronic states, in our DFT code (243 atoms): 33 s on one H100.", "r²SCAN single point of the host alone in the perfect supercell, with a search for lower electronic states, in our DFT code (243 atoms): 846 s on 16 vCPUs (AMD EPYC).", "RPBE single point of the defect in the perfect supercell, with a search for lower electronic states, in our DFT code (243 atoms): 22 s on one H100.", "RPBE single point of the host alone in the perfect supercell, with a search for lower electronic states, in our DFT code (243 atoms): 603 s on 16 vCPUs (AMD EPYC)."]}